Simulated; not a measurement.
{"material": "amorphous Si₄₂Mg₂₆Al₂₅Ta₇ oxide", "family": "silicate, aluminate and oxynitride glasses", "design": {"Al": 25, "Mg": 26, "Sr": 0, "La": 0, "Y": 0, "Sc": 0, "Ta": 7, "Ti": 0, "nitrogen": 0}, "nominal_atomic_percent": {"Si": 15.85, "Mg": 9.81, "Al": 9.43, "Ta": 2.64, "O": 62.26}, "method": "One small cell of this glass, which a learned potential quenched from the melt. r²SCAN in the DFT code relaxed the atoms without spin, in a cell whose volume the potential had set, and HSE06 was run on the result. A gap lies between a cell's highest filled and lowest empty levels at Γ, so tail and defect states count. The formation energy is from the elements' crystals and O₂ and N₂ molecules, with no correction. The quench is many orders of magnitude faster than any real melt's, and the glass has no hydrogen or pores, so a deposited film may be denser or lighter. This composition may crystallise or unmix when it is really melted.", "check_against_measurements": "None of these values has been checked against measurements.", "atoms_in_the_cell": {"Al": 8, "Mg": 8, "O": 51, "Si": 13, "Ta": 2}, "shows_crystalline_order": false, "formation_energy_ev_per_atom": -2.967, "r2scan_gap_ev": 4.329, "hse06_gap_ev": 5.574, "relaxation": {"converged": true, "steps": 12, "energy_change_ev": -0.188, "largest_force_left_ev_per_angstrom": 0.015}, "structure_from_the_learned_potential": {"cubic_cell_side_angstrom": 10.248, "positions_angstrom": {"Al": [[0.111, 8.489, 1.232], [7.732, 1.175, 8.732], [3.304, 7.906, 6.271], [9.988, 9.681, 3.625], [3.235, 5.362, 0.987], [3.104, 1.064, 9.757], [9.073, 5.772, 1.551], [5.363, 6.079, 9.837]], "Mg": [[8.817, 9.733, 6.825], [9.053, 6.581, 9.028], [3.369, 8.452, 0.674], [6.095, 4.042, 2.256], [0.816, 1.339, 1.779], [2.018, 7.234, 8.869], [1.279, 6.605, 3.682], [8.336, 1.406, 1.767]], "O": [[4.939, 4.749, 8.613], [3.791, 9.702, 9.431], [0.152, 6.416, 5.534], [7.486, 5.679, 2.395], [1.947, 4.328, 0.42], [2.093, 1.701, 6.017], [8.57, 5.179, 7.088], [4.28, 8.305, 2.322], [9.999, 9.088, 5.384], [1.068, 0.689, 3.701], [3.558, 6.663, 10.045], [2.904, 6.023, 2.605], [1.696, 8.135, 6.982], [3.289, 3.948, 6.626], [1.455, 3.266, 3.935], [9.348, 7.916, 7.539], [5.796, 5.013, 6.38], [3.506, 1.593, 3.809], [0.431, 3.175, 8.766], [9.569, 0.865, 7.948], [0.706, 5.829, 8.763], [4.755, 1.859, 6.078], [1.497, 8.392, 0.206], [4.141, 1.409, 0.897], [5.798, 7.776, 9.254], [9.482, 4.69, 0.254], [5.336, 6.313, 3.803], [7.157, 5.633, 9.347], [6.183, 0.687, 9.633], [7.132, 10.037, 7.668], [9.183, 7.299, 0.687], [4.53, 9.008, 6.831], [3.6, 6.469, 7.184], [5.729, 0.246, 4.321], [9.34, 4.049, 4.828], [1.334, 1.178, 10.088], [7.006, 8.239, 3.363], [9.796, 10.109, 1.721], [7.28, 2.708, 8.022], [6.674, 2.509, 1.194], [6.498, 0.086, 1.827], [9.694, 2.665, 2.429], [3.047, 7.486, 4.605], [5.809, 2.927, 3.805], [4.98, 5.063, 1.03], [8.882, 1.595, 10.093], [7.836, 6.31, 4.888], [0.37, 8.127, 2.968], [8.314, 0.189, 3.759], [0.021, 5.275, 2.819], [3.403, 1.919, 8.33]], "Si": [[5.741, 1.25, 0.886], [10.214, 3.763, 3.465], [0.642, 4.509, 9.7], [0.218, 7.869, 6.377], [4.319, 5.064, 7.114], [3.973, 7.097, 3.299], [9.025, 5.454, 5.554], [3.387, 2.326, 6.811], [5.016, 1.728, 4.46], [0.012, 1.671, 9.185], [6.92, 6.652, 3.598], [2.023, 1.792, 4.4], [6.848, 9.847, 3.367]], "Ta": [[5.44, 9.361, 8.424], [6.936, 4.492, 7.859]]}}, "structure_relaxed_by_dft": {"cubic_cell_side_angstrom": 10.248, "positions_angstrom": {"Al": [[0.001, 8.502, 1.303], [7.788, 1.088, 8.735], [3.333, 7.902, 6.236], [10.005, 9.656, 3.712], [3.204, 5.392, 0.968], [3.147, 1.074, 9.76], [9.036, 5.73, 1.558], [5.303, 6.078, 9.762]], "Mg": [[8.761, 9.861, 6.549], [8.973, 6.633, 9.013], [3.333, 8.475, 0.684], [6.057, 4.045, 2.213], [0.729, 1.297, 1.766], [1.848, 7.305, 9.011], [1.263, 6.62, 3.697], [8.306, 1.549, 1.674]], "O": [[4.993, 4.765, 8.52], [3.806, 9.696, 9.444], [0.138, 6.454, 5.568], [7.455, 5.639, 2.426], [1.911, 4.359, 0.428], [2.108, 1.661, 6.025], [8.551, 5.228, 7.105], [4.294, 8.332, 2.288], [0.006, 9.13, 5.462], [1.066, 0.701, 3.678], [3.497, 6.686, 9.987], [2.885, 6.085, 2.58], [1.767, 7.983, 7.091], [3.296, 3.915, 6.597], [1.424, 3.274, 3.993], [9.352, 7.994, 7.559], [5.917, 4.65, 6.314], [3.49, 1.63, 3.803], [0.438, 3.181, 8.76], [9.583, 0.874, 7.876], [0.608, 5.856, 8.85], [4.776, 1.847, 6.046], [1.426, 8.46, 0.314], [4.192, 1.411, 0.904], [5.763, 7.762, 9.117], [9.443, 4.586, 0.315], [5.309, 6.356, 3.81], [7.131, 5.631, 9.369], [6.259, 0.591, 9.703], [7.131, 10.044, 7.619], [9.147, 7.262, 0.704], [4.465, 9.095, 6.821], [3.948, 6.444, 6.854], [5.669, 0.163, 4.333], [9.292, 4.101, 4.847], [1.362, 1.166, 10.072], [7.005, 8.236, 3.227], [9.657, 10.115, 1.864], [7.316, 2.672, 8.135], [6.677, 2.609, 1.047], [6.672, 0.293, 1.971], [9.651, 2.658, 2.509], [2.996, 7.591, 4.549], [5.838, 2.805, 3.691], [4.944, 5.101, 0.998], [8.97, 1.507, 10.079], [7.823, 6.395, 4.886], [0.301, 8.108, 3.009], [8.305, 10.227, 4.189], [0.017, 5.273, 2.825], [3.476, 1.915, 8.322]], "Si": [[5.797, 1.281, 0.895], [10.195, 3.78, 3.509], [0.589, 4.5, 9.731], [0.266, 7.887, 6.462], [4.442, 4.971, 6.97], [3.955, 7.155, 3.276], [9.0, 5.519, 5.57], [3.408, 2.296, 6.793], [5.016, 1.68, 4.429], [0.05, 1.653, 9.121], [6.894, 6.67, 3.578], [2.009, 1.789, 4.41], [6.89, 9.838, 3.458]], "Ta": [[5.428, 9.381, 8.379], [6.979, 4.432, 7.902]]}}, "run_times": ["a learned potential's quench at 7 K/ps in LAMMPS, 4 melts to a run, 4 runs (397 to 400 atoms): 2,793 to 4,945 s each on 4 vCPUs (AMD EPYC, Intel Xeon).", "a learned potential's quench of 6 small cells in LAMMPS (82 atoms): 318 s on 4 vCPUs (AMD EPYC).", "r²SCAN relaxation, 6 runs (80 to 82 atoms): 23 to 83 s each on 16 vCPUs (AMD EPYC, Intel Xeon).", "r²SCAN single point, 6 runs (80 to 82 atoms): 6 to 11 s each on 16 vCPUs (AMD EPYC, Intel Xeon).", "HSE06 single point, 6 runs (80 to 82 atoms): 13 to 26 s each on 16 vCPUs (AMD EPYC, Intel Xeon)."]}